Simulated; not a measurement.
{"formula": "Y2MgZrO6", "space_group": "P2_1/c", "property": "infrared spectrum", "method": {"name": "r²SCAN, from the harmonic vibrations at Γ and the Born charges", "program": "dft", "known_error": "In our tests of r²SCAN on 200 measured infrared and Raman lines of 41 crystals, half of the frequencies were within 1.6% and nine in ten within 7%, soft ones worst, but no intensity was compared with a measurement."}, "notes": ["By symmetry, the optical modes are 12Ag + 12Bg, seen in Raman spectra alone; and 17Au + 16Bu, seen in infrared spectra alone.", "Only a few kinds of bond are examined in naming a mode's motion, so it may also stretch others.", "The lines are at their harmonic, transverse frequencies. Stability away from Γ wasn't calculated. Intensities are areas, averaged over directions and for a mole of the formula as it's written. A relative one has the largest as 100, and is null where symmetry forbids the line. Brackets give the direction of the field that is absorbed. Only the main shares of the kinetic energy are given.", "The remaining notes are on the crystal's structure and ground state.", "The gap in r²SCAN is typically 20 to 30% too narrow, by our tests."], "caution": "Some of these results are doubtful; see the notes after them.", "values": {"infrared_active_lines": 33, "strongest_line_cm-1": 288, "its_intensity_km_per_mol": 1014, "total_intensity_km_per_mol": 9346, "highest_polar_longitudinal_frequency_cm-1": 695, "lines": [{"frequency_cm-1": 90, "symmetry": "Au (∥ b)", "relative_intensity": 1, "raman_active": false, "kinetic_energy": "Y 43%, O 28%, Zr 28%"}, {"frequency_cm-1": 121, "symmetry": "Bu (⊥ b)", "relative_intensity": 18, "raman_active": false, "kinetic_energy": "Zr 44%, Y 29%, O 27%"}, {"frequency_cm-1": 122, "symmetry": "Au (∥ b)", "relative_intensity": 0, "raman_active": false, "kinetic_energy": "Y 74%"}, {"frequency_cm-1": 133, "symmetry": "Bu (⊥ b)", "relative_intensity": 49, "raman_active": false, "kinetic_energy": "Y 49%, O 44%"}, {"frequency_cm-1": 133, "symmetry": "Ag", "relative_intensity": null, "raman_active": true, "kinetic_energy": "Y 80%, O 20%"}, {"frequency_cm-1": 136, "symmetry": "Bg", "relative_intensity": null, "raman_active": true, "kinetic_energy": "Y 67%, O 33%"}, {"frequency_cm-1": 148, "symmetry": "Ag", "relative_intensity": null, "raman_active": true, "kinetic_energy": "Y 96%"}, {"frequency_cm-1": 157, "symmetry": "Bg", "relative_intensity": null, "raman_active": true, "kinetic_energy": "Y 85%"}, {"frequency_cm-1": 159, "symmetry": "Ag", "relative_intensity": null, "raman_active": true, "kinetic_energy": "Y 58%, O 42%"}, {"frequency_cm-1": 176, "symmetry": "Au (∥ b)", "relative_intensity": 0, "raman_active": false, "kinetic_energy": "Y 35%, O 32%, Zr 23%"}, {"frequency_cm-1": 190, "symmetry": "Bu (⊥ b)", "relative_intensity": 41, "raman_active": false, "kinetic_energy": "Y 35%, Zr 31%, O 25%"}, {"frequency_cm-1": 200, "symmetry": "Bu (⊥ b)", "relative_intensity": 36, "raman_active": false, "kinetic_energy": "Y 38%, O 29%, Zr 24%"}, {"frequency_cm-1": 202, "symmetry": "Au (∥ b)", "relative_intensity": 12, "raman_active": false, "kinetic_energy": "Zr 60%, O 30%"}, {"frequency_cm-1": 213, "symmetry": "Au (∥ b)", "relative_intensity": 43, "raman_active": false, "kinetic_energy": "Y 37%, O 36%, Zr 22%"}, {"frequency_cm-1": 213, "symmetry": "Bg", "relative_intensity": null, "raman_active": true, "kinetic_energy": "Y 94%"}, {"frequency_cm-1": 235, "symmetry": "Au (∥ b)", "relative_intensity": 3, "raman_active": false, "kinetic_energy": "Mg 43%, Zr 25%, O 19%"}, {"frequency_cm-1": 239, "symmetry": "Bg", "relative_intensity": null, "raman_active": true, "kinetic_energy": "O 73%, Y 27%"}, {"frequency_cm-1": 265, "symmetry": "Au (∥ b)", "relative_intensity": 2, "raman_active": false, "kinetic_energy": "Mg 37%, O 36%, Zr 16%"}, {"frequency_cm-1": 269, "symmetry": "Ag", "relative_intensity": null, "raman_active": true, "kinetic_energy": "O 58%, Y 42%"}, {"frequency_cm-1": 270, "symmetry": "Bu (⊥ b)", "relative_intensity": 31, "raman_active": false, "kinetic_energy": "Mg 64%, Zr 20%", "motion": "stretches Mg–O"}, {"frequency_cm-1": 283, "symmetry": "Bu (⊥ b)", "relative_intensity": 31, "raman_active": false, "kinetic_energy": "Zr 37%, O 33%, Mg 23%"}, {"frequency_cm-1": 286, "symmetry": "Au (∥ b)", "relative_intensity": 57, "raman_active": false, "kinetic_energy": "O 84%"}, {"frequency_cm-1": 288, "symmetry": "Bu (⊥ b)", "relative_intensity": 100, "raman_active": false, "kinetic_energy": "Zr 40%, O 39%, Mg 16%"}, {"frequency_cm-1": 301, "symmetry": "Ag", "relative_intensity": null, "raman_active": true, "kinetic_energy": "O 87%"}, {"frequency_cm-1": 310, "symmetry": "Au (∥ b)", "relative_intensity": 27, "raman_active": false, "kinetic_energy": "O 50%, Zr 27%, Mg 22%"}, {"frequency_cm-1": 312, "symmetry": "Bg", "relative_intensity": null, "raman_active": true, "kinetic_energy": "O 95%"}, {"frequency_cm-1": 322, "symmetry": "Ag", "relative_intensity": null, "raman_active": true, "kinetic_energy": "O 93%"}, {"frequency_cm-1": 326, "symmetry": "Bg", "relative_intensity": null, "raman_active": true, "kinetic_energy": "O 93%"}, {"frequency_cm-1": 341, "symmetry": "Bu (⊥ b)", "relative_intensity": 20, "raman_active": false, "kinetic_energy": "O 60%, Y 17%"}, {"frequency_cm-1": 348, "symmetry": "Au (∥ b)", "relative_intensity": 11, "raman_active": false, "kinetic_energy": "O 55%, Mg 41%"}, {"frequency_cm-1": 353, "symmetry": "Bu (⊥ b)", "relative_intensity": 35, "raman_active": false, "kinetic_energy": "O 77%"}, {"frequency_cm-1": 378, "symmetry": "Au (∥ b)", "relative_intensity": 14, "raman_active": false, "kinetic_energy": "Mg 37%, O 35%, Y 17%"}, {"frequency_cm-1": 378, "symmetry": "Bu (⊥ b)", "relative_intensity": 35, "raman_active": false, "kinetic_energy": "Mg 52%, O 30%"}, {"frequency_cm-1": 387, "symmetry": "Au (∥ b)", "relative_intensity": 14, "raman_active": false, "kinetic_energy": "Mg 57%, O 35%", "motion": "stretches Mg–O"}, {"frequency_cm-1": 388, "symmetry": "Bu (⊥ b)", "relative_intensity": 81, "raman_active": false, "kinetic_energy": "Mg 46%, O 45%", "motion": "stretches Mg–O"}, {"frequency_cm-1": 398, "symmetry": "Bg", "relative_intensity": null, "raman_active": true, "kinetic_energy": "O 93%"}, {"frequency_cm-1": 418, "symmetry": "Au (∥ b)", "relative_intensity": 91, "raman_active": false, "kinetic_energy": "O 84%"}, {"frequency_cm-1": 423, "symmetry": "Bu (⊥ b)", "relative_intensity": 59, "raman_active": false, "kinetic_energy": "O 56%, Mg 38%", "motion": "stretches Mg–O"}, {"frequency_cm-1": 424, "symmetry": "Ag", "relative_intensity": null, "raman_active": true, "kinetic_energy": "O 97%"}, {"frequency_cm-1": 432, "symmetry": "Ag", "relative_intensity": null, "raman_active": true, "kinetic_energy": "O 100%"}, {"frequency_cm-1": 450, "symmetry": "Ag", "relative_intensity": null, "raman_active": true, "kinetic_energy": "O 100%"}, {"frequency_cm-1": 457, "symmetry": "Au (∥ b)", "relative_intensity": 4, "raman_active": false, "kinetic_energy": "O 78%, Mg 18%", "motion": "stretches Mg–O and Zr–O"}, {"frequency_cm-1": 459, "symmetry": "Bg", "relative_intensity": null, "raman_active": true, "kinetic_energy": "O 99%"}, {"frequency_cm-1": 492, "symmetry": "Bu (⊥ b)", "relative_intensity": 30, "raman_active": false, "kinetic_energy": "O 95%", "motion": "stretches Zr–O"}, {"frequency_cm-1": 496, "symmetry": "Ag", "relative_intensity": null, "raman_active": true, "kinetic_energy": "O 100%", "motion": "stretches Zr–O"}, {"frequency_cm-1": 501, "symmetry": "Bg", "relative_intensity": null, "raman_active": true, "kinetic_energy": "O 99%"}, {"frequency_cm-1": 508, "symmetry": "Bu (⊥ b)", "relative_intensity": 3, "raman_active": false, "kinetic_energy": "O 93%", "motion": "stretches Zr–O"}, {"frequency_cm-1": 511, "symmetry": "Bu (⊥ b)", "relative_intensity": 0, "raman_active": false, "kinetic_energy": "O 93%"}, {"frequency_cm-1": 518, "symmetry": "Au (∥ b)", "relative_intensity": 26, "raman_active": false, "kinetic_energy": "O 94%", "motion": "stretches Zr–O"}, {"frequency_cm-1": 521, "symmetry": "Ag", "relative_intensity": null, "raman_active": true, "kinetic_energy": "O 100%", "motion": "stretches Zr–O"}, {"frequency_cm-1": 540, "symmetry": "Au (∥ b)", "relative_intensity": 10, "raman_active": false, "kinetic_energy": "O 91%", "motion": "stretches Zr–O and Mg–O"}, {"frequency_cm-1": 554, "symmetry": "Bg", "relative_intensity": null, "raman_active": true, "kinetic_energy": "O 100%"}, {"frequency_cm-1": 567, "symmetry": "Bu (⊥ b)", "relative_intensity": 33, "raman_active": false, "kinetic_energy": "O 94%", "motion": "stretches Zr–O and Mg–O"}, {"frequency_cm-1": 584, "symmetry": "Au (∥ b)", "relative_intensity": 5, "raman_active": false, "kinetic_energy": "O 82%", "motion": "stretches Zr–O"}, {"frequency_cm-1": 599, "symmetry": "Bg", "relative_intensity": null, "raman_active": true, "kinetic_energy": "O 95%", "motion": "stretches Zr–O and Mg–O"}, {"frequency_cm-1": 679, "symmetry": "Ag", "relative_intensity": null, "raman_active": true, "kinetic_energy": "O 100%", "motion": "stretches Zr–O"}, {"frequency_cm-1": 684, "symmetry": "Bg", "relative_intensity": null, "raman_active": true, "kinetic_energy": "O 99%", "motion": "stretches Zr–O"}]}, "structure": {"cell": {"a": 5.408, "b": 5.687, "c": 9.517, "beta": 123.51}, "sites": [["Y", "4e", 0.2239, 0.0629, 0.7464], ["Mg", "2a", 0, 0, 0], ["Zr", "2d", 0.5, 0, 0.5], ["O", "4e", 0.1273, 0.1948, 0.4361], ["O", "4e", 0.2343, 0.6977, 0.4281], ["O", "4e", 0.3825, 0.0566, 0.252]], "relaxed_in": "r²SCAN", "starting_structure": "a guess, made by putting other elements into a known structure and scaling its cell"}, "ground_state": {"method": "r²SCAN", "program": "dft", "energy_above_hull_meV_per_atom": 51, "magnetic_order": "none"}, "notes_on_the_results": {"notes": ["The second strongest line, at 418 cm⁻¹, is 91% as strong as the strongest, so a small error could make them change places.", "The Born charges, as means over directions and each element's atoms, are 3.78 for Y, 2.28 for Mg, 4.94 for Zr and −2.46 for O. A line's dipole needn't follow from the mean Born charges, since their principal values run from −3.37 to −1.73 for O."]}, "run_times": {"this_property": ["r²SCAN DFPT Γ-point phonons, permittivity and Born charges with their ground state (20 atoms, 36 k-points, further k-points of its own for the field's response): 60 s on 16 vCPUs (Intel Xeon)."]}}